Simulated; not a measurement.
{"series": "Local modes of an interstitial H paired with another defect, in litharge-type SnO", "what_changes": "the partner, with the pair's charge", "about": "These values are gathered from the members' own records, and the series may have further members that aren't given here. A pair of members is compared in the methods that have both. The methods disagree on it if two put it in opposite orders, each by more than any stated margin, and it's otherwise too close to tell if one is within that margin. Signs are counted likewise. A percentage is null where the mean size is within the margin. Agreement between methods doesn't show that they're right.", "quantities": [{"quantity": "the harmonic wavenumber of the highest local vibrational mode of the defect's light atoms and their neighbours, in cm⁻¹", "methods_and_checks": ["Plane-wave PAW DFT in VASP, by finite displacements, in cells of 64 to 224 sites. Each method relaxes the defect itself, on one fixed lattice. A mode counts as local only outside the host's phonon bands, so a defect with none may still vibrate faster than one whose mode lies in a gap between them. Another method's value is for the mode that is highest in r²SCAN, though it may not be that method's own highest. It's r²SCAN's value times their ratio, which may be from a smaller cell or fewer k-points. A small v is a vacancy. For modes of H, r²SCAN passed a check against 43 measured lines, mostly stretches, in Si, Ge, III–V and II–VI compounds and oxides. Taking the anharmonic fundamental where one is given, it was 3.3% off on average and 12% at worst, and its changes between defects in one host were 15% off, with the right sign in all 61 that were over 3%. Ten of those stretches have only a harmonic value, which was 5% too high on average. With the same anharmonic shifts, HSE06 was about 4% off (mostly too high), PBEsol 6% (mostly too low) and RPBE 3%."], "members": [{"member": "v_O–H_i(+1)", "note": "In r²SCAN it lies 64% above the host's phonon bands. The light atom with the largest share is H (94%), which is nearest to Sn at 2.24 Å and Sn at 2.26 Å. The H is substitutional.", "r²SCAN": 874.0, "HSE06": 888.0, "PBEsol": 851.0, "RPBE": 860.0}, {"member": "v_Sn–H_i(-1)", "note": "In r²SCAN it lies 582% above the host's phonon bands. The light atom with the largest share is H (94%), which is nearest to O at 0.97 Å.", "r²SCAN": 3649.0, "HSE06": 3734.0, "PBEsol": 3507.0, "RPBE": 3571.0}, {"member": "H_i–H_i(+2)", "note": "In r²SCAN it lies 533% above the host's phonon bands. The light atom with the largest share is H (94%), which is nearest to O at 0.98 Å. Its form may be metastable in r²SCAN.", "r²SCAN": 3384.0, "HSE06": 3491.0, "PBEsol": 3231.0, "RPBE": 3334.0}, {"member": "H_i–H_i(0)", "note": "In r²SCAN it lies 660% above the host's phonon bands. The light atom with the largest share is H (53%), which is nearest to H at 0.75 Å.", "r²SCAN": 4066.0, "HSE06": 4119.0, "PBEsol": 3808.0, "RPBE": 4041.0}, {"member": "N_O–H_i(0)", "note": "In r²SCAN it lies 517% above the host's phonon bands. The light atom with the largest share is H (94%), which is nearest to N at 1.02 Å.", "r²SCAN": 3298.0, "HSE06": 3367.0, "PBEsol": 3188.0, "RPBE": 3281.0}, {"member": "F_O–H_i(+2)", "note": "In r²SCAN it lies 525% above the host's phonon bands. The light atom with the largest share is H (94%), which is nearest to O at 0.98 Å.", "r²SCAN": 3343.0, "HSE06": 3465.0, "PBEsol": 3186.0, "RPBE": 3291.0}, {"member": "F_O–H_i(0)", "note": "In r²SCAN it lies 166% above the host's phonon bands. The light atom with the largest share is H (99%), which is nearest to Sn at 1.93 Å and Sn at 1.93 Å.", "r²SCAN": 1423.0, "HSE06": 1396.0, "PBEsol": 1375.0, "RPBE": 1406.0}, {"member": "Na_Sn–H_i(0)", "note": "In r²SCAN it lies 531% above the host's phonon bands. The light atom with the largest share is H (94%), which is nearest to O at 0.98 Å and Na at 2.32 Å.", "r²SCAN": 3375.0, "HSE06": 3492.0, "PBEsol": 3232.0, "RPBE": 3326.0}, {"member": "K_Sn–H_i(0)", "note": "In r²SCAN it lies 533% above the host's phonon bands. The light atom with the largest share is H (94%), which is nearest to O at 0.98 Å. Its form may be metastable in r²SCAN.", "r²SCAN": 3387.0, "HSE06": 3489.0, "PBEsol": 3224.0, "RPBE": 3331.0}, {"member": "Y_Sn–H_i(0)", "note": "In r²SCAN it lies 156% above the host's phonon bands. The light atom with the largest share is H (99%), which is nearest to Y at 2.06 Å.", "r²SCAN": 1367.0, "HSE06": 1359.0, "PBEsol": 1295.0, "RPBE": 1338.0}], "agreement": {"margin": 10.0, "all methods": {"on_each_member's_sign": {"agree": 10, "disagree": 0}, "on_each_pair's_order": {"agree": 41, "disagree": 0, "too_close_to_tell": 4}}, "HSE06 against r²SCAN": {"on_each_member's_sign": {"agree": 10, "disagree": 0}, "on_each_pair's_order": {"agree": 42, "disagree": 0, "too_close_to_tell": 3}, "mean_difference": 63.4, "mean_absolute_difference_as_percent_of_the_mean_size": 2.5, "mean_absolute_difference_in_changes_between_members_as_percent_of_their_mean_size": 5.2}, "PBEsol against r²SCAN": {"on_each_member's_sign": {"agree": 10, "disagree": 0}, "on_each_pair's_order": {"agree": 41, "disagree": 0, "too_close_to_tell": 4}, "mean_difference": -127.0, "mean_absolute_difference_as_percent_of_the_mean_size": 4.5, "mean_absolute_difference_in_changes_between_members_as_percent_of_their_mean_size": 6.3}, "RPBE against r²SCAN": {"on_each_member's_sign": {"agree": 10, "disagree": 0}, "on_each_pair's_order": {"agree": 41, "disagree": 0, "too_close_to_tell": 4}, "mean_difference": -38.7, "mean_absolute_difference_as_percent_of_the_mean_size": 1.4, "mean_absolute_difference_in_changes_between_members_as_percent_of_their_mean_size": 2.0}}}]}